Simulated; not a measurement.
{"formula": "Li3TiF8", "space_group": "Cmcm", "property": "effective masses", "method": {"name": "r²SCAN without spin–orbit coupling or phonons, as the bare bands' conductivity masses, averaged over each edge's carriers at 300 K", "program": "The DFT code and BoltzTraP2 26.3.1"}, "notes": ["A carrier's mass is the harmonic mean over directions.", "The distance to the next band is the least at one k-point, among the states within 0.1 eV of the edge.", "A density-of-states mass is that of one band with both spins which would hold as many carriers.", "The moments are held in their order, which a real crystal may have lost at 300 K. Another order, even of nearly the same energy, can halve or double a heavy mass.", "Values are capped at 50 mₑ. A heavier mass is only rough, and the interpolation's noise can make it far too light.", "Coordinates of k are in the reciprocal axes of the conventional cell.", "The remaining notes are on the crystal's structure and ground state.", "Where the moments lie on non-metals, the gap in r²SCAN can be far narrower than a hybrid functional's.", "r²SCAN can choose the wrong magnetic order, or give one to a crystal that really has none."], "caution": "Some of these results are doubtful; see the notes after them.", "values": {"electron_mass_mₑ": 11, "electron_masses_by_direction_mₑ": {"along c": 4.9, "along b": 23, "along a": "over 50"}, "electron_density_of_states_mass_mₑ": 6.3, "effective_density_of_conduction_states_at_300_K_per_cm3": 4e+20, "conduction_bottom_at": "zone-boundary point k = (0, 1, 0)", "distance_to_the_next_conduction_band_of_its_spin_eV": 0.14, "distance_to_the_conduction_bottom_of_the_other_spin_eV": 3.22, "hole_mass_mₑ": 7.0, "hole_masses_by_direction_mₑ": {"along c": 5.2, "along a": 7.0, "along b": 11}, "hole_density_of_states_mass_mₑ": 6.0, "effective_density_of_valence_states_at_300_K_per_cm3": 3.7e+20, "valence_top_at": "near k = (0.36, 0, 0)", "distance_to_the_next_valence_band_of_its_spin_eV": 0.06, "distance_to_the_valence_top_of_the_other_spin_eV": 0.05}, "structure": {"cell": {"a": 6.602, "b": 12.652, "c": 6.471}, "sites": [["Li", "4c", 0, 0.0517, 0.25], ["Li", "8g", 0.2162, 0.3843, 0.25], ["Ti", "4c", 0, 0.6411, 0.25], ["F", "8f", 0, 0.075, 0.5452], ["F", "8f", 0, 0.3659, 0.0409], ["F", "8g", 0.199, 0.7429, 0.25], ["F", "8g", 0.2028, 0.5357, 0.25]], "relaxed_in": "r²SCAN", "starting_structure": "a guess, made by putting other elements into another crystal's structure, and relaxing or resizing it with learned potentials"}, "ground_state": {"method": "r²SCAN", "program": "dft", "energy_above_hull_meV_per_atom": 48, "magnetic_order": "ferromagnetic", "kind_of_order_is_decided_in_this_method": false}, "notes_on_the_results": {"notes": ["Electrons, whose edge lies at the zone-boundary point k = (0, 1, 0): 4.93 mₑ along c, 22.7 along b and 70 along a, with a harmonic mean of 11.5. Their density-of-states mass, that of one band with both spins which would hold as many carriers as all their valleys do, is 6.31 mₑ. At the edge's own wavevector, the next band of its spin lies 0.33 eV higher. Among the states within 0.1 eV of the edge, that vertical distance falls to about 0.14 eV. The other spin's edge lies about 3.22 eV higher.", "HSE06 puts the valence top at Γ, so the holes' masses may differ from these.", "The gap of these bands, 2.06 eV, is well under HSE06's, 3.90, so their edges may be other states than the real ones, or have other shapes.", "The remaining notes are on the crystal's structure and ground state.", "The magnetic order is undecided, since the lowest states are too close to rank with confidence.", "The gap depends on the order: in r²SCAN and on the same k-points, another state, with opposed spins and no net moment, has a gap that is 0.19 eV wider."], "on_the_method": {"known_error": "We have no test on magnets or on bands as narrow as its electrons' and holes', whose masses depend strongly on the functional, and whose real carriers often hop as small polarons."}}, "run_times": {"this_property": ["r²SCAN single point with band energies, 6 runs (24 atoms, 128 k-points, spin-polarised): from 10 s (bands at 1 k-point) to 1.8 min (bands at 255 k-points) on 16 vCPUs (Intel Xeon), summing to 4.4 min.", "BoltzTraP2, band interpolation and Boltzmann transport (24 atoms, 20 bands, 378 irreducible k-points): 9 s on 4 vCPUs (AMD EPYC).", "Together these used 71 vCPU-minutes."]}}